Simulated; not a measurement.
{"material": "Fd-3m C(100) on Cmc2₁ Cs₂Se₃(010)", "family": "junctions of semiconductors and insulators", "design": {"substrate": "Cs2Se3", "film": "C", "fit": 1}, "method": "One abrupt interface between two stoichiometric slabs in vacuum, at 0 K, with the film strained to the substrate. Indices are on the axes of each space group's standard setting. Each crystal was relaxed beforehand in r²SCAN+rVV10 in VASP. The learned potential PET-MAD ranked its faces and endings, and with D3 chose the arrangement, and but for magnetic metals and some other magnets set the film's thinning and inner displacements and each slab's far face, which DFT holds as they are. r²SCAN+rVV10 in our DFT code (PAW, 480 eV, dipole correction) relaxed up to 6 Å on each side of the interface, and the same atoms of each slab alone, for up to three pairs of endings. The values are those of the pair with the highest work of separation less the cost of its two cuts, which is the potential's less what the bare slabs gain in DFT. Band edges are those of the unstrained bulk crystals in HSE06, plus any spin–orbit shift from r²SCAN in VASP, lined up by the atoms' potentials in each slab's middle, and followed to the interface along any field there.", "check_against_measurements": {"summary": "The valence offsets were compared with published measurements on 103 pairs, whatever face was measured, and the conduction offsets on 40, many of them derived from measured gaps. They were 0.91 and 0.93 eV off (root mean square). Half of the valence offsets were within 0.38 eV, but 19 missed by over 1 eV, and the worst by 3.9 eV. Sorted afterwards, those with a face that is said to be made neutral by a partly filled plane, or with a warning of a field, did no better than predicting no change, and those with a gap of over 6 eV were about 1.2 eV off. The work and the dipole are unchecked. About a fifth of the library was added after this comparison: most of its magnets, ordered alloys and semimetals, every crystal of over 24 atoms, and those with Pr, Nd or a noble gas.", "properties": {"valence offset": {"bar": "missed, with a mean error in a change of 0.92 eV, against a bar of 0.35 and 1.76 for predicting no change", "least_change_taken_as_resolved": "0.95 eV"}, "conduction offset": {"bar": "missed, with a mean error in a change of 0.70 eV, against a bar of 0.35 and 1.42 for predicting no change", "least_change_taken_as_resolved": "0.95 eV"}}}, "known_limit": "Our DFT code often warns that a k-mesh, which is shifted off Γ, lacks the crystal's symmetry. For 107 bulk crystals with that warning, the HSE06 gaps were within 0.1 eV of VASP's. Its effect on the slabs is untested.", "warnings": ["Nothing tests how far the two crystals would react in time, or whether this interface could be grown. Other faces, endings or oxygen contents can give very different values."], "caution": "Some of these results are doubtful; see the notes after them.", "substrate": {"formula": "Cs2Se3", "space_group": "Cmc2_1", "lattice_lengths_A": [7.955, 11.486, 8.168], "face": "(010)", "cells_in_the_ending": 1, "outer_planes_before_relaxing": "Cs₂, Se₂ at 1.1 Å, Se at 1.6 Å, Se at 2.4 Å", "on_the_relaxed_bare_face": "each element's outermost atom lies at a depth of 0.0 Å for Cs and 0.9 Å for Se", "hse06_gap_eV": 1.64, "r2scan_rvv10_gap_without_spin_orbit_coupling_eV": 1.02, "spin_orbit_coupling_included": true, "bare_ionisation_energy_eV": 3.48, "bare_electron_affinity_eV": 1.85}, "film": {"formula": "C", "space_group": "Fd-3m", "lattice_lengths_A": [3.559, 3.559, 3.559], "face": "(100)", "cells_in_the_ending": 1, "outer_planes_before_relaxing": "C, C at 0.9 Å, C at 1.8 Å, C at 2.7 Å", "note": "The lattice lengths are the unstrained crystal's, and the bare levels the strained film's.", "hse06_gap_eV": 5.3, "r2scan_rvv10_gap_without_spin_orbit_coupling_eV": 4.34, "spin_orbit_coupling_included": false, "bare_ionisation_energy_eV": 6.4, "bare_electron_affinity_eV": 1.1}, "fit": "10 cells of C(100) on 1 of Cs₂Se₃(010), with [021] along [100], in 65.0 Å² and 220 atoms; the film is strained by +2.6% and +0.0% in the plane and −0.2% along its normal", "values": {"valence_offset_eV": -1.35, "conduction_offset_eV": 2.32, "work_of_separation_J_per_m2": 0.35, "shortest_distance_across_A": 3.21, "interface_dipole_eV": 1.57, "alignment": "straddling (type I), with the lower conduction edge in Cs₂Se₃ and the higher valence edge in Cs₂Se₃"}, "standard_errors": {}, "definitions": {"valence_offset_eV": "The film's valence edge less the substrate's.", "conduction_offset_eV": "The film's conduction edge less the substrate's.", "work_of_separation_J_per_m2": "The energy to part the interface into two relaxed slabs, with the film still strained.", "shortest_distance_across_A": "The shortest distance between an atom of the substrate and one of the film.", "interface_dipole_eV": "How far joining raises the film's levels against the substrate's, from where a common vacuum level puts them."}, "search": ["the learned potential PET-MAD, with D3's dispersion, relaxed 32 placings, and has a work of separation of 0.38 J/m² for this one", "Cs₂Se₃ ends, before relaxing and in one cell of its face, in Cs₂, Se₂ at 1.1 Å, Se at 1.6 Å, Se at 2.4 Å", "C ends, before relaxing and in one cell of its face, in C, C at 0.9 Å, C at 1.8 Å, C at 2.7 Å", "the far face of C, away from the interface, is capped with hydrogen, which the count of atoms includes"], "other_endings": [], "bonding": "shortest distance across 3.21 Å (C–Cs, the film's atom first); contacts within 1.17 times their covalent radii and 0.7 Å of both atoms' shortest: C–Cs 15.4 per nm² at 3.21–3.69 Å", "structure": {"cell_A": [[7.955, 0.0, 0.0], [0.0, 8.168, 0.0], [0.0, 0.0, 51.2]], "symbols": "Cs Cs Se Se Se Se Se Se Cs Cs Cs Cs Se Se Se Se Se Se Cs Cs Cs Cs Se Se Se Se Se Se Cs Cs Cs Cs Se Se Se Se Se Se Cs Cs C C C C C C C C C C C C C C C C H H C C C C C C C C C C C C C C C C H H C C C C C C C C C C C C C C C C H H C C C C C C C C C C C C C C C C H H C C C C C C C C C C C C C C C C H H C C C C C C C C C C C C C C C C H H C C C C C C C C C C C C C C C C H H C C C C C C C C C C C C C C C C H H C C C C C C C C C C C C C C C C H H C C C C C C C C C C C C C C C C H H", "substrate_atoms": 40, "positions_from_the_learned_potential_A": [[7.95, 8.02, 6.61], [3.97, 2.5, 6.69], [2.09, 5.37, 7.54], [5.86, 5.36, 7.55], [3.98, 6.75, 7.98], [7.95, 2.67, 8.89], [1.9, 1.3, 9.38], [6.05, 1.3, 9.37], [0.0, 6.38, 10.29], [3.97, 4.15, 10.49], [3.98, 0.03, 12.21], [0.0, 2.3, 12.46], [6.08, 5.37, 13.27], [1.88, 5.37, 13.27], [7.96, 6.75, 13.8], [3.98, 2.66, 14.66], [5.85, 1.29, 15.19], [2.1, 1.29, 15.19], [3.98, 6.39, 16.0], [0.0, 4.11, 16.24], [0.0, 0.03, 17.96], [3.98, 2.3, 18.2], [2.1, 5.37, 19.01], [5.85, 5.37, 19.01], [3.98, 6.75, 19.54], [7.96, 2.66, 20.4], [1.88, 1.29, 20.93], [6.08, 1.29, 20.93], [0.0, 6.39, 21.74], [3.98, 4.11, 21.99], [3.96, 0.04, 23.77], [7.94, 2.31, 23.96], [6.05, 5.38, 24.77], [1.88, 5.37, 24.81], [7.94, 6.73, 25.28], [3.95, 2.61, 26.29], [5.83, 1.24, 26.68], [2.07, 1.24, 26.65], [4.01, 6.45, 27.64], [7.88, 3.99, 27.67], [2.07, 5.27, 43.57], [1.53, 6.44, 42.74], [0.34, 6.04, 41.84], [0.74, 4.81, 40.96], [1.93, 5.22, 40.08], [1.53, 6.45, 39.19], [0.34, 6.04, 38.31], [0.74, 4.81, 37.42], [1.93, 5.22, 36.53], [1.53, 6.45, 35.64], [0.34, 6.04, 34.76], [0.75, 4.81, 33.87], [1.94, 5.22, 32.97], [1.51, 6.53, 32.09], [0.33, 6.04, 31.17], [1.26, 4.99, 30.48], [3.04, 5.56, 43.81], [1.69, 5.16, 44.59], [2.86, 2.82, 43.57], [2.32, 3.99, 42.74], [1.13, 3.59, 41.84], [1.53, 2.36, 40.96], [2.73, 2.77, 40.08], [2.33, 3.99, 39.19], [1.14, 3.59, 38.31], [1.53, 2.36, 37.42], [2.73, 2.77, 36.53], [2.33, 3.99, 35.64], [1.14, 3.59, 34.76], [1.52, 2.35, 33.87], [2.72, 2.77, 33.0], [2.36, 3.9, 32.09], [1.14, 3.59, 31.16], [0.99, 2.17, 30.49], [3.83, 3.1, 43.81], [2.49, 2.71, 44.59], [3.66, 0.37, 43.57], [3.12, 1.54, 42.74], [1.93, 1.14, 41.84], [2.33, 8.08, 40.96], [3.52, 0.32, 40.08], [3.12, 1.54, 39.19], [1.93, 1.14, 38.31], [2.33, 8.08, 37.42], [3.52, 0.32, 36.53], [3.12, 1.54, 35.64], [1.93, 1.14, 34.76], [2.33, 8.08, 33.86], [3.52, 0.32, 32.97], [3.09, 1.63, 32.09], [1.93, 1.14, 31.16], [2.87, 0.11, 30.49], [4.63, 0.65, 43.81], [3.29, 0.26, 44.59], [7.64, 4.45, 43.57], [7.1, 5.63, 42.74], [5.91, 5.22, 41.84], [6.31, 3.99, 40.96], [7.5, 4.4, 40.08], [7.1, 5.63, 39.19], [5.91, 5.22, 38.31], [6.31, 3.99, 37.42], [7.5, 4.4, 36.53], [7.1, 5.63, 35.64], [5.91, 5.22, 34.76], [6.3, 3.99, 33.87], [7.5, 4.41, 33.01], [7.13, 5.53, 32.09], [5.91, 5.22, 31.15], [5.78, 3.81, 30.47], [0.65, 4.74, 43.81], [7.26, 4.35, 44.59], [0.48, 2.0, 43.57], [7.89, 3.18, 42.74], [6.7, 2.77, 41.84], [7.1, 1.54, 40.96], [0.34, 1.95, 40.08], [7.9, 3.18, 39.19], [6.7, 2.77, 38.31], [7.1, 1.54, 37.42], [0.34, 1.95, 36.53], [7.9, 3.18, 35.64], [6.7, 2.77, 34.76], [7.11, 1.55, 33.87], [0.33, 1.96, 32.96], [7.86, 3.28, 32.08], [6.7, 2.77, 31.16], [7.63, 1.72, 30.48], [1.45, 2.29, 43.81], [0.1, 1.9, 44.59], [1.27, 7.72, 43.57], [0.73, 0.73, 42.74], [7.5, 0.32, 41.84], [7.9, 7.26, 40.96], [1.14, 7.67, 40.08], [0.74, 0.73, 39.19], [7.5, 0.32, 38.31], [7.9, 7.26, 37.42], [1.14, 7.67, 36.53], [0.74, 0.73, 35.64], [7.5, 0.32, 34.76], [7.9, 7.26, 33.87], [1.13, 7.67, 33.0], [0.76, 0.64, 32.08], [7.5, 0.31, 31.14], [7.37, 7.07, 30.47], [2.24, 8.01, 43.81], [0.9, 7.61, 44.59], [5.25, 3.63, 43.57], [4.71, 4.81, 42.74], [3.52, 4.4, 41.84], [3.92, 3.18, 40.96], [5.11, 3.59, 40.08], [4.71, 4.81, 39.19], [3.52, 4.4, 38.31], [3.92, 3.18, 37.42], [5.11, 3.59, 36.53], [4.71, 4.81, 35.64], [3.52, 4.4, 34.76], [3.92, 3.18, 33.87], [5.12, 3.58, 32.96], [4.69, 4.91, 32.09], [3.52, 4.41, 31.18], [4.45, 3.36, 30.49], [6.22, 3.92, 43.81], [4.88, 3.53, 44.59], [6.05, 1.18, 43.57], [5.51, 2.36, 42.74], [4.31, 1.95, 41.84], [4.72, 0.73, 40.96], [5.91, 1.14, 40.08], [5.51, 2.36, 39.19], [4.32, 1.95, 38.31], [4.71, 0.73, 37.42], [5.91, 1.14, 36.53], [5.51, 2.36, 35.64], [4.32, 1.95, 34.76], [4.71, 0.73, 33.87], [5.91, 1.13, 33.0], [5.54, 2.26, 32.09], [4.3, 1.96, 31.15], [4.19, 0.55, 30.5], [7.01, 1.47, 43.81], [5.67, 1.08, 44.59], [6.84, 6.9, 43.57], [6.3, 8.08, 42.74], [5.11, 7.67, 41.84], [5.51, 6.45, 40.96], [6.7, 6.85, 40.08], [6.31, 8.08, 39.19], [5.11, 7.67, 38.31], [5.51, 6.45, 37.42], [6.7, 6.85, 36.53], [6.31, 8.08, 35.64], [5.11, 7.67, 34.76], [5.52, 6.45, 33.87], [6.71, 6.86, 32.97], [6.28, 0.01, 32.08], [5.11, 7.67, 31.16], [6.04, 6.63, 30.47], [7.81, 7.19, 43.81], [6.47, 6.8, 44.59], [4.46, 6.08, 43.57], [3.91, 7.26, 42.74], [2.72, 6.85, 41.84], [3.12, 5.63, 40.96], [4.32, 6.04, 40.08], [3.92, 7.26, 39.19], [2.73, 6.85, 38.31], [3.12, 5.63, 37.42], [4.32, 6.04, 36.53], [3.92, 7.26, 35.64], [2.73, 6.85, 34.76], [3.12, 5.63, 33.88], [4.32, 6.04, 33.01], [3.95, 7.18, 32.09], [2.73, 6.86, 31.16], [2.59, 5.44, 30.48], [5.42, 6.37, 43.81], [4.08, 5.98, 44.59]], "relaxed_positions_A": [[7.95, 8.02, 6.61], [3.97, 2.5, 6.69], [2.09, 5.37, 7.54], [5.86, 5.36, 7.55], [3.98, 6.75, 7.98], [7.95, 2.67, 8.89], [1.9, 1.3, 9.38], [6.05, 1.3, 9.37], [0.0, 6.38, 10.29], [3.97, 4.15, 10.49], [3.98, 0.03, 12.21], [0.0, 2.3, 12.46], [6.08, 5.37, 13.27], [1.88, 5.37, 13.27], [7.96, 6.75, 13.8], [3.98, 2.66, 14.66], [5.85, 1.29, 15.19], [2.1, 1.29, 15.19], [3.98, 6.39, 16.0], [0.0, 4.11, 16.24], [0.0, 0.03, 17.96], [3.98, 2.3, 18.2], [2.1, 5.37, 19.01], [5.85, 5.37, 19.01], [3.98, 6.75, 19.54], [7.96, 2.66, 20.4], [1.88, 1.29, 20.93], [6.08, 1.29, 20.93], [0.0, 6.39, 21.74], [3.98, 4.11, 21.99], [3.96, 0.11, 23.83], [7.91, 2.23, 24.0], [6.06, 5.41, 24.71], [1.88, 5.38, 24.73], [7.95, 6.75, 25.27], [3.99, 2.53, 26.49], [5.86, 1.18, 27.02], [2.04, 1.23, 26.83], [3.99, 6.36, 27.49], [7.87, 4.05, 27.55], [2.1, 5.26, 43.36], [1.55, 6.44, 42.53], [0.36, 6.03, 41.63], [0.76, 4.81, 40.75], [1.96, 5.21, 39.87], [1.56, 6.44, 38.98], [0.37, 6.03, 38.1], [0.76, 4.81, 37.21], [1.96, 5.21, 36.32], [1.56, 6.44, 35.43], [0.37, 6.03, 34.55], [0.77, 4.81, 33.66], [1.96, 5.21, 32.75], [1.53, 6.53, 31.88], [0.36, 6.03, 30.94], [1.3, 4.99, 30.28], [3.06, 5.55, 43.61], [1.72, 5.16, 44.38], [2.89, 2.81, 43.36], [2.35, 3.99, 42.53], [1.16, 3.58, 41.63], [1.56, 2.36, 40.75], [2.75, 2.76, 39.87], [2.35, 3.99, 38.98], [1.16, 3.58, 38.1], [1.56, 2.36, 37.21], [2.75, 2.76, 36.32], [2.35, 3.99, 35.43], [1.16, 3.58, 34.55], [1.55, 2.35, 33.66], [2.75, 2.76, 32.79], [2.38, 3.9, 31.87], [1.16, 3.57, 30.93], [1.03, 2.17, 30.25], [3.86, 3.1, 43.61], [2.52, 2.71, 44.38], [3.69, 0.36, 43.36], [3.14, 1.54, 42.53], [1.95, 1.13, 41.63], [2.35, 8.07, 40.75], [3.55, 0.31, 39.87], [3.15, 1.54, 38.98], [1.96, 1.13, 38.1], [2.35, 8.07, 37.21], [3.55, 0.31, 36.32], [3.15, 1.54, 35.43], [1.96, 1.13, 34.55], [2.36, 8.08, 33.66], [3.55, 0.32, 32.75], [3.12, 1.62, 31.86], [1.95, 1.13, 30.93], [2.89, 0.09, 30.27], [4.65, 0.65, 43.61], [3.31, 0.26, 44.38], [7.66, 4.45, 43.36], [7.12, 5.62, 42.53], [5.93, 5.21, 41.63], [6.33, 3.99, 40.75], [7.52, 4.4, 39.87], [7.13, 5.62, 38.98], [5.93, 5.21, 38.1], [6.33, 3.99, 37.21], [7.52, 4.4, 36.32], [7.13, 5.62, 35.43], [5.93, 5.21, 34.55], [6.32, 3.99, 33.66], [7.53, 4.4, 32.8], [7.16, 5.53, 31.88], [5.94, 5.22, 30.93], [5.8, 3.81, 30.27], [0.68, 4.73, 43.61], [7.29, 4.34, 44.38], [0.5, 1.99, 43.36], [7.92, 3.17, 42.53], [6.73, 2.76, 41.63], [7.13, 1.54, 40.75], [0.37, 1.95, 39.87], [7.92, 3.17, 38.98], [6.73, 2.76, 38.1], [7.13, 1.54, 37.21], [0.37, 1.95, 36.32], [7.92, 3.17, 35.43], [6.73, 2.76, 34.55], [7.14, 1.54, 33.66], [0.37, 1.95, 32.75], [7.89, 3.26, 31.88], [6.73, 2.76, 30.94], [7.65, 1.72, 30.26], [1.47, 2.28, 43.61], [0.13, 1.89, 44.38], [1.3, 7.71, 43.36], [0.76, 0.72, 42.53], [7.52, 0.31, 41.63], [7.92, 7.26, 40.75], [1.16, 7.66, 39.87], [0.76, 0.72, 38.98], [7.52, 0.31, 38.1], [7.92, 7.26, 37.21], [1.16, 7.66, 36.32], [0.76, 0.72, 35.43], [7.52, 0.31, 34.55], [7.91, 7.25, 33.66], [1.16, 7.67, 32.8], [0.79, 0.64, 31.87], [7.53, 0.32, 30.92], [7.39, 7.08, 30.27], [2.27, 8.0, 43.61], [0.92, 7.61, 44.38], [5.28, 3.63, 43.36], [4.74, 4.8, 42.53], [3.55, 4.4, 41.63], [3.95, 3.17, 40.75], [5.14, 3.58, 39.87], [4.74, 4.81, 38.98], [3.55, 4.4, 38.1], [3.95, 3.17, 37.21], [5.14, 3.58, 36.32], [4.74, 4.81, 35.43], [3.55, 4.4, 34.55], [3.95, 3.17, 33.66], [5.13, 3.58, 32.75], [4.72, 4.89, 31.87], [3.55, 4.4, 30.94], [4.48, 3.36, 30.27], [6.25, 3.92, 43.61], [4.9, 3.52, 44.38], [6.07, 1.18, 43.36], [5.53, 2.35, 42.53], [4.34, 1.95, 41.63], [4.74, 0.72, 40.75], [5.93, 1.13, 39.87], [5.54, 2.36, 38.98], [4.34, 1.95, 38.1], [4.74, 0.72, 37.21], [5.93, 1.13, 36.32], [5.54, 2.36, 35.43], [4.34, 1.95, 34.55], [4.74, 0.72, 33.66], [5.94, 1.13, 32.79], [5.57, 2.27, 31.87], [4.34, 1.95, 30.93], [4.21, 0.54, 30.27], [7.04, 1.47, 43.61], [5.7, 1.07, 44.38], [6.87, 6.9, 43.36], [6.33, 8.07, 42.53], [5.14, 7.66, 41.63], [5.54, 6.44, 40.75], [6.73, 6.85, 39.87], [6.33, 8.07, 38.98], [5.14, 7.66, 38.1], [5.54, 6.44, 37.21], [6.73, 6.85, 36.32], [6.33, 8.07, 35.43], [5.14, 7.66, 34.55], [5.54, 6.44, 33.66], [6.72, 6.85, 32.75], [6.31, -0.01, 31.87], [5.14, 7.67, 30.94], [6.07, 6.63, 30.26], [7.84, 7.18, 43.61], [6.49, 6.79, 44.38], [4.48, 6.08, 43.36], [3.94, 7.25, 42.53], [2.75, 6.85, 41.63], [3.15, 5.62, 40.75], [4.34, 6.03, 39.87], [3.95, 7.26, 38.98], [2.75, 6.85, 38.1], [3.15, 5.62, 37.21], [4.34, 6.03, 36.32], [3.95, 7.26, 35.43], [2.75, 6.85, 34.55], [3.15, 5.62, 33.66], [4.35, 6.03, 32.79], [3.97, 7.17, 31.87], [2.75, 6.85, 30.94], [2.62, 5.44, 30.28], [5.45, 6.37, 43.61], [4.11, 5.97, 44.38]], "largest_force_eV_per_A": 0.245}, "notes_on_the_results": {"warnings": ["Alone, the slab of C has states deep in its gap, as a face that isn't fully reconstructed does. Its bare levels, the dipole and the work may therefore be far from a real surface's, and so may the line-up where the crystals hardly bond.", "The joined cell has next to no gap in r²SCAN, so the offsets depend on how the states there are filled."]}, "run_times": ["structure search with the learned potential PET-MAD and D3 (220 atoms): 942 s on 16 vCPUs (AMD EPYC).", "r²SCAN+rVV10 potentials and edges of a bulk crystal in our DFT code, 2 runs (2 to 10 atoms): 7 to 11 s each on 16 vCPUs (AMD EPYC, Intel Xeon).", "HSE06 band edges of a bulk crystal in our DFT code, 2 runs (2 to 10 atoms): 4 to 37 s each on 16 vCPUs (AMD EPYC, Intel Xeon).", "r²SCAN+rVV10 relaxation of a slab in our DFT code, 4 runs (40 to 220 atoms): 49 to 1,013 s each on 16 vCPUs (AMD EPYC).", "r²SCAN+rVV10 single point of a slab in our DFT code, 3 runs (40 to 220 atoms): 44 to 256 s each on 16 vCPUs (AMD EPYC)."]}